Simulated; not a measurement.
{"material": "R-3m SnSb₂Te₄(0001) on Fddd Sc₂S₃(001)", "family": "junctions of semiconductors and insulators", "design": {"substrate": "Sc2S3", "film": "SnSb2Te4", "fit": 1}, "method": "One abrupt interface between two stoichiometric slabs in vacuum, at 0 K, with the film strained to the substrate. Indices are on the axes of each space group's standard setting. Each crystal was relaxed beforehand in r²SCAN+rVV10 in VASP. The learned potential PET-MAD ranked its faces and endings, and with D3 chose the arrangement, and but for magnetic metals and some other magnets set the film's thinning and inner displacements and each slab's far face, which DFT holds as they are. r²SCAN+rVV10 in our DFT code (PAW, 480 eV, dipole correction) relaxed up to 6 Å on each side of the interface, and the same atoms of each slab alone, for up to three pairs of endings. The values are those of the pair with the highest work of separation less the cost of its two cuts, which is the potential's less what the bare slabs gain in DFT. Band edges are those of the unstrained bulk crystals in HSE06, plus any spin–orbit shift from r²SCAN in VASP, lined up by the atoms' potentials in each slab's middle, and followed to the interface along any field there.", "check_against_measurements": {"summary": "The valence offsets were compared with published measurements on 103 pairs, whatever face was measured, and the conduction offsets on 40, many of them derived from measured gaps. They were 0.91 and 0.93 eV off (root mean square). Half of the valence offsets were within 0.38 eV, but 19 missed by over 1 eV, and the worst by 3.9 eV. Sorted afterwards, those with a face that is said to be made neutral by a partly filled plane, or with a warning of a field, did no better than predicting no change, and those with a gap of over 6 eV were about 1.2 eV off. The work and the dipole are unchecked. About a fifth of the library was added after this comparison: most of its magnets, ordered alloys and semimetals, every crystal of over 24 atoms, and those with Pr, Nd or a noble gas.", "properties": {"valence offset": {"bar": "missed, with a mean error in a change of 0.92 eV, against a bar of 0.35 and 1.76 for predicting no change", "least_change_taken_as_resolved": "0.95 eV"}, "conduction offset": {"bar": "missed, with a mean error in a change of 0.70 eV, against a bar of 0.35 and 1.42 for predicting no change", "least_change_taken_as_resolved": "0.95 eV"}}}, "known_limit": "Our DFT code often warns that a k-mesh, which is shifted off Γ, lacks the crystal's symmetry. For 107 bulk crystals with that warning, the HSE06 gaps were within 0.1 eV of VASP's. Its effect on the slabs is untested.", "warnings": ["Spin–orbit coupling may close or invert SnSb₂Te₄'s gap, which these edges don't allow for, so they may be out by a few tenths of an eV.", "Nothing tests how far the two crystals would react in time, or whether this interface could be grown. Other faces, endings or oxygen contents can give very different values."], "substrate": {"formula": "Sc2S3", "space_group": "Fddd", "lattice_lengths_A": [7.385, 10.382, 22.053], "face": "(001)", "cells_in_the_ending": 1, "outer_planes_before_relaxing": "ScS₂, Sc₂S₂ at 1.8 Å", "on_the_relaxed_bare_face": "each element's outermost atom lies at a depth of 0.0 Å for S and 0.3 Å for Sc", "hse06_gap_eV": 1.93, "r2scan_rvv10_gap_without_spin_orbit_coupling_eV": 1.31, "spin_orbit_coupling_included": false, "bare_ionisation_energy_eV": 6.01, "bare_electron_affinity_eV": 4.08}, "film": {"formula": "SnSb2Te4", "space_group": "R-3m", "lattice_lengths_A": [4.333, 4.333, 42.31], "face": "(0001)", "cells_in_the_ending": 1, "outer_planes_before_relaxing": "Te, Sb at 1.7 Å", "on_the_relaxed_bare_face": "each element's outermost atom lies at a depth of 0.0 Å for Te, 1.6 Å for Sb and 5.5 Å for Sn", "note": "The lattice lengths are the unstrained crystal's, and the bare levels the strained film's.", "hse06_gap_eV": 0.22, "r2scan_rvv10_gap_without_spin_orbit_coupling_eV": 0.43, "spin_orbit_coupling_included": true, "bare_ionisation_energy_eV": 4.8, "bare_electron_affinity_eV": 4.59}, "fit": "7 cells of SnSb₂Te₄(0001) on 3 of Sc₂S₃(001), with [10-10] along [100], in 115.0 Å² and 218 atoms; the film is strained by +2.7% and −1.6% in the plane and −0.6% along its normal", "values": {"valence_offset_eV": 0.89, "conduction_offset_eV": -0.82, "work_of_separation_J_per_m2": 0.38, "shortest_distance_across_A": 3.17, "interface_dipole_eV": -0.32, "alignment": "straddling (type I), with the lower conduction edge in SnSb₂Te₄ and the higher valence edge in SnSb₂Te₄"}, "standard_errors": {}, "definitions": {"valence_offset_eV": "The film's valence edge less the substrate's.", "conduction_offset_eV": "The film's conduction edge less the substrate's.", "work_of_separation_J_per_m2": "The energy to part the interface into two relaxed slabs, with the film still strained.", "shortest_distance_across_A": "The shortest distance between an atom of the substrate and one of the film.", "interface_dipole_eV": "How far joining raises the film's levels against the substrate's, from where a common vacuum level puts them."}, "search": ["the learned potential PET-MAD, with D3's dispersion, relaxed 32 placings, and has a work of separation of 0.44 J/m² for this one", "Sc₂S₃ ends, before relaxing and in one cell of its face, in ScS₂, Sc₂S₂ at 1.8 Å", "SnSb₂Te₄ ends, before relaxing and in one cell of its face, in Te, Sb at 1.7 Å"], "other_endings": [], "bonding": "shortest distance across 3.17 Å (Te–Sc, the film's atom first); contacts within 1.17 times their covalent radii and 0.7 Å of both atoms' shortest: Te–Sc 4.3 per nm² at 3.17–3.39 Å", "structure": {"cell_A": [[-4.281, 6.018, 0.0], [-10.55, -12.036, 0.0], [0.0, 0.0, 61.44]], "symbols": "Sc S S Sc S S Sc S S Sc Sc S S Sc S S Sc S S Sc Sc S S Sc S S Sc S S Sc Sc S S Sc S S Sc S S Sc Sc S S Sc S S Sc S S Sc Sc S S Sc S S Sc S S Sc Sc S S Sc S S Sc S S Sc Sc S S Sc S S Sc S S Sc Sc S S Sc S S Sc S S Sc Sc S S Sc S S Sc S S Sc Sc S S Sc S S Sc S S Sc Sc S S Sc S S Sc S S Sc Te Sb Te Sn Te Sb Te Te Sb Te Sn Te Sb Te Te Sb Te Sn Te Sb Te Te Sb Te Sn Te Sb Te Te Sb Te Sn Te Sb Te Te Sb Te Sn Te Sb Te Te Sb Te Sn Te Sb Te Te Sb Te Sn Te Sb Te Te Sb Te Sn Te Sb Te Te Sb Te Sn Te Sb Te Te Sb Te Sn Te Sb Te Te Sb Te Sn Te Sb Te Te Sb Te Sn Te Sb Te Te Sb Te Sn Te Sb Te", "substrate_atoms": 120, "positions_from_the_learned_potential_A": [[-4.23, -3.0, 7.12], [-2.26, -1.59, 6.86], [-6.2, -4.43, 6.86], [-5.33, 3.01, 8.6], [-7.46, 1.5, 8.73], [-5.29, -1.5, 8.73], [-3.19, 0.0, 8.63], [-6.33, -4.45, 10.46], [-2.13, -1.57, 10.46], [-4.23, -3.01, 10.58], [-5.33, 3.01, 12.34], [-5.3, -1.57, 12.4], [-7.44, 1.57, 12.4], [-6.37, 0.0, 14.13], [-2.08, -1.55, 14.18], [-6.38, -4.47, 14.18], [-4.23, -3.01, 14.24], [-7.38, 1.48, 15.97], [-5.36, -1.48, 15.97], [-5.33, 3.01, 16.03], [-6.37, 0.0, 17.85], [-6.41, -4.49, 17.91], [-2.05, -1.53, 17.91], [-5.27, -6.02, 19.64], [-5.33, -1.46, 19.7], [-7.41, 1.46, 19.7], [-7.42, -3.01, 19.75], [-2.12, -1.44, 21.48], [-6.34, -4.58, 21.48], [-6.37, 0.0, 21.54], [-5.28, -6.02, 23.34], [-7.47, 1.45, 23.39], [-5.29, -1.44, 23.4], [-4.25, -3.0, 25.22], [-6.32, -4.55, 25.22], [-2.17, -1.46, 25.22], [-6.4, 0.01, 25.23], [-5.22, -1.42, 26.97], [-7.55, 1.45, 26.94], [-3.24, 0.07, 26.85], [-12.69, -9.02, 7.12], [-10.72, -7.61, 6.86], [-4.11, 1.59, 6.86], [-9.51, -9.03, 8.6], [-1.09, 1.5, 8.73], [-13.75, -7.52, 8.73], [-11.65, -6.02, 8.63], [-4.24, 1.57, 10.46], [-10.59, -7.59, 10.46], [-2.14, 3.01, 10.58], [-9.51, -9.03, 12.34], [-3.21, 4.45, 12.4], [-11.62, -10.47, 12.4], [-0.0, 0.0, 14.13], [-10.54, -7.57, 14.18], [-4.29, 1.55, 14.18], [-2.14, 3.01, 14.24], [-11.56, -10.55, 15.97], [-3.27, 4.54, 15.97], [-9.51, -9.03, 16.03], [-0.0, 0.0, 17.85], [-4.32, 1.53, 17.91], [-10.51, -7.54, 17.91], [-3.19, 0.0, 19.64], [-3.24, 4.56, 19.7], [-1.04, 1.46, 19.7], [-5.33, 3.01, 19.75], [-10.58, -7.46, 21.48], [-4.26, 1.44, 21.48], [-0.0, 0.0, 21.54], [-3.18, -0.0, 23.33], [-1.09, 1.45, 23.39], [-13.75, -7.45, 23.4], [-12.69, -9.01, 25.19], [-4.25, 1.51, 25.16], [-10.61, -7.5, 25.21], [-10.55, -12.02, 25.26], [-13.66, -7.46, 26.94], [-1.19, 1.48, 26.97], [-11.62, -6.01, 26.92], [-10.6, -3.0, 7.12], [-8.63, -1.59, 6.86], [-12.57, -4.43, 6.86], [-7.42, -3.01, 8.6], [-9.55, -4.51, 8.73], [-7.38, -7.52, 8.73], [-5.28, -6.02, 8.63], [-12.7, -4.45, 10.46], [-8.5, -1.57, 10.46], [-10.6, -3.01, 10.58], [-7.42, -3.01, 12.34], [-7.39, -7.59, 12.4], [-9.53, -4.45, 12.4], [-8.46, -6.02, 14.13], [-8.45, -1.55, 14.18], [-12.75, -4.47, 14.18], [-10.6, -3.01, 14.24], [-9.47, -4.54, 15.97], [-7.45, -7.5, 15.97], [-7.42, -3.01, 16.03], [-8.46, -6.02, 17.85], [-12.78, -4.49, 17.91], [-8.42, -1.53, 17.91], [-11.65, -6.02, 19.64], [-7.42, -7.48, 19.7], [-9.5, -4.56, 19.7], [-9.51, -9.03, 19.75], [-8.49, -1.44, 21.48], [-12.72, -4.58, 21.48], [-8.46, -6.02, 21.54], [-11.64, -6.02, 23.34], [-9.54, -4.59, 23.39], [-7.36, -7.48, 23.38], [-10.57, -3.03, 25.2], [-12.67, -4.54, 25.22], [-8.52, -1.48, 25.21], [-8.45, -6.05, 25.23], [-7.3, -7.53, 26.95], [-9.56, -4.58, 26.94], [-9.57, -0.02, 26.92], [-9.82, -5.99, 54.58], [-7.32, -5.67, 52.93], [-8.77, -3.63, 50.96], [-9.9, -5.88, 49.1], [-7.38, -5.58, 47.23], [-8.82, -3.56, 45.26], [-9.93, -5.84, 43.62], [-7.34, -5.64, 40.55], [-8.79, -3.61, 38.91], [-9.89, -5.89, 36.94], [-7.37, -5.59, 35.08], [-8.82, -3.53, 33.21], [-10.1, -5.83, 31.16], [-11.64, -3.96, 29.5], [-2.9, 3.47, 54.58], [-10.94, -8.25, 52.93], [-12.4, -6.21, 50.96], [-2.98, 3.58, 49.1], [-11.01, -8.16, 47.23], [-12.44, -6.14, 45.26], [-3.0, 3.62, 43.62], [-10.97, -8.21, 40.55], [-12.41, -6.19, 38.91], [-2.97, 3.57, 36.94], [-11.0, -8.17, 35.08], [-12.43, -6.1, 33.09], [-3.05, 3.68, 31.19], [-4.58, 5.64, 29.69], [-9.49, -10.29, 54.58], [-11.27, -3.95, 52.93], [-8.44, -7.93, 50.96], [-9.57, -10.18, 49.1], [-11.33, -3.86, 47.23], [-8.49, -7.86, 45.26], [-9.6, -10.14, 43.62], [-11.3, -3.92, 40.55], [-8.46, -7.91, 38.91], [-9.56, -10.19, 36.94], [-11.33, -3.87, 35.08], [-8.52, -7.85, 33.22], [-9.64, -10.11, 31.25], [-11.07, -8.01, 29.49], [-6.52, 0.89, 54.58], [-4.02, 1.21, 52.93], [-5.47, 3.25, 50.96], [-6.6, 1.0, 49.1], [-4.08, 1.29, 47.23], [-5.52, 3.32, 45.26], [-6.63, 1.04, 43.62], [-4.05, 1.24, 40.55], [-5.49, 3.27, 38.91], [-6.59, 0.99, 36.94], [-4.07, 1.29, 35.08], [-5.51, 3.31, 33.19], [-6.66, 1.1, 31.19], [-3.73, -2.82, 29.69], [-2.57, -0.83, 54.58], [-4.35, 5.51, 52.93], [-1.52, 1.53, 50.96], [-2.65, -0.72, 49.1], [-4.41, 5.59, 47.23], [-1.56, 1.6, 45.26], [-2.67, -0.68, 43.62], [-4.37, 5.54, 40.55], [-1.54, 1.55, 38.91], [-2.64, -0.73, 36.94], [-4.4, 5.58, 35.08], [-1.61, 1.63, 33.34], [-2.71, -0.62, 31.39], [-4.14, 1.37, 29.56], [-10.15, -1.69, 54.58], [-7.64, -1.37, 52.93], [-4.82, -5.35, 50.96], [-10.23, -1.58, 49.1], [-7.71, -1.28, 47.23], [-4.86, -5.28, 45.26], [-10.25, -1.54, 43.62], [-7.67, -1.34, 40.55], [-4.83, -5.33, 38.91], [-10.22, -1.59, 36.94], [-7.7, -1.29, 35.08], [-4.91, -5.28, 33.09], [-10.2, -1.38, 31.16], [-7.19, -5.33, 29.49], [-6.19, -3.41, 54.58], [-3.69, -3.09, 52.93], [-5.14, -1.05, 50.96], [-6.27, -3.3, 49.1], [-3.75, -3.0, 47.23], [-5.19, -0.98, 45.26], [-6.3, -3.26, 43.62], [-3.72, -3.06, 40.55], [-5.16, -1.03, 38.91], [-6.26, -3.31, 36.94], [-3.75, -3.01, 35.08], [-5.21, -0.93, 33.34], [-6.3, -3.2, 31.24], [-7.83, -1.18, 29.49]], "relaxed_positions_A": [[-4.23, -3.0, 7.12], [-2.26, -1.59, 6.86], [-6.2, -4.43, 6.86], [-5.33, 3.01, 8.6], [-7.46, 1.5, 8.73], [-5.29, -1.5, 8.73], [-3.19, 0.0, 8.63], [-6.33, -4.45, 10.46], [-2.13, -1.57, 10.46], [-4.23, -3.01, 10.58], [-5.33, 3.01, 12.34], [-5.3, -1.57, 12.4], [-7.44, 1.57, 12.4], [-6.37, 0.0, 14.13], [-2.08, -1.55, 14.18], [-6.38, -4.47, 14.18], [-4.23, -3.01, 14.24], [-7.38, 1.48, 15.97], [-5.36, -1.48, 15.97], [-5.33, 3.01, 16.03], [-6.37, 0.0, 17.85], [-6.41, -4.49, 17.91], [-2.05, -1.53, 17.91], [-5.27, -6.02, 19.64], [-5.33, -1.46, 19.7], [-7.41, 1.46, 19.7], [-7.42, -3.01, 19.75], [-2.12, -1.44, 21.48], [-6.34, -4.58, 21.48], [-6.37, 0.0, 21.54], [-5.28, -6.02, 23.32], [-7.47, 1.45, 23.4], [-5.29, -1.44, 23.41], [-4.25, -3.0, 25.21], [-6.32, -4.55, 25.21], [-2.16, -1.46, 25.22], [-6.39, 0.01, 25.23], [-5.22, -1.42, 26.98], [-7.57, 1.45, 26.95], [-3.24, 0.07, 26.83], [-12.69, -9.02, 7.12], [-10.72, -7.61, 6.86], [-4.11, 1.59, 6.86], [-9.51, -9.03, 8.6], [-1.09, 1.5, 8.73], [-13.75, -7.52, 8.73], [-11.65, -6.02, 8.63], [-4.24, 1.57, 10.46], [-10.59, -7.59, 10.46], [-2.14, 3.01, 10.58], [-9.51, -9.03, 12.34], [-3.21, 4.45, 12.4], [-11.62, -10.47, 12.4], [0.0, 0.0, 14.13], [-10.54, -7.57, 14.18], [-4.29, 1.55, 14.18], [-2.14, 3.01, 14.24], [-11.56, -10.55, 15.97], [-3.27, 4.54, 15.97], [-9.51, -9.03, 16.03], [0.0, 0.0, 17.85], [-4.32, 1.53, 17.91], [-10.51, -7.54, 17.91], [-3.19, 0.0, 19.64], [-3.24, 4.56, 19.7], [-1.04, 1.46, 19.7], [-5.33, 3.01, 19.75], [-10.58, -7.46, 21.48], [-4.26, 1.44, 21.48], [0.0, 0.0, 21.54], [-3.18, -0.0, 23.31], [-1.09, 1.45, 23.4], [-13.75, -7.45, 23.41], [-12.69, -9.01, 25.18], [-4.25, 1.52, 25.15], [-10.6, -7.5, 25.2], [-10.55, -12.02, 25.26], [-13.64, -7.45, 26.95], [-1.2, 1.48, 26.98], [-11.62, -6.0, 26.89], [-10.6, -3.0, 7.12], [-8.63, -1.59, 6.86], [-12.57, -4.43, 6.86], [-7.42, -3.01, 8.6], [-9.55, -4.51, 8.73], [-7.38, -7.52, 8.73], [-5.28, -6.02, 8.63], [-12.7, -4.45, 10.46], [-8.5, -1.57, 10.46], [-10.6, -3.01, 10.58], [-7.42, -3.01, 12.34], [-7.39, -7.59, 12.4], [-9.53, -4.45, 12.4], [-8.46, -6.02, 14.13], [-8.45, -1.55, 14.18], [-12.75, -4.47, 14.18], [-10.6, -3.01, 14.24], [-9.47, -4.54, 15.97], [-7.45, -7.5, 15.97], [-7.42, -3.01, 16.03], [-8.46, -6.02, 17.85], [-12.78, -4.49, 17.91], [-8.42, -1.53, 17.91], [-11.65, -6.02, 19.64], [-7.42, -7.48, 19.7], [-9.5, -4.56, 19.7], [-9.51, -9.03, 19.75], [-8.49, -1.44, 21.48], [-12.72, -4.58, 21.48], [-8.46, -6.02, 21.54], [-11.64, -6.02, 23.32], [-9.53, -4.59, 23.4], [-7.36, -7.48, 23.39], [-10.57, -3.02, 25.19], [-12.67, -4.54, 25.21], [-8.51, -1.48, 25.2], [-8.45, -6.06, 25.23], [-7.29, -7.54, 26.95], [-9.57, -4.58, 26.95], [-9.58, -0.02, 26.89], [-9.82, -5.99, 54.63], [-7.32, -5.67, 52.98], [-8.77, -3.63, 51.01], [-9.9, -5.88, 49.15], [-7.38, -5.59, 47.28], [-8.82, -3.56, 45.31], [-9.92, -5.84, 43.66], [-7.34, -5.64, 40.6], [-8.79, -3.61, 38.96], [-9.89, -5.89, 36.99], [-7.37, -5.6, 35.12], [-8.81, -3.53, 33.24], [-10.11, -5.82, 31.22], [-11.61, -3.93, 29.54], [-2.9, 3.46, 54.63], [-10.94, -8.25, 52.98], [-12.4, -6.21, 51.01], [-2.97, 3.58, 49.15], [-11.01, -8.17, 47.28], [-12.44, -6.14, 45.31], [-3.0, 3.61, 43.66], [-10.97, -8.22, 40.6], [-12.41, -6.19, 38.96], [-2.97, 3.56, 36.99], [-11.0, -8.17, 35.12], [-12.43, -6.12, 33.14], [-3.05, 3.68, 31.2], [-4.57, 5.65, 29.71], [-9.49, -10.29, 54.63], [-11.27, -3.95, 52.98], [-8.44, -7.93, 51.01], [-9.57, -10.18, 49.15], [-11.33, -3.87, 47.28], [-8.49, -7.86, 45.31], [-9.6, -10.14, 43.66], [-11.3, -3.92, 40.6], [-8.46, -7.91, 38.96], [-9.56, -10.19, 36.99], [-11.33, -3.88, 35.12], [-8.52, -7.85, 33.25], [-9.64, -10.09, 31.28], [-11.07, -8.02, 29.54], [-6.52, 0.88, 54.63], [-4.02, 1.21, 52.98], [-5.47, 3.24, 51.01], [-6.6, 1.0, 49.15], [-4.08, 1.29, 47.28], [-5.52, 3.31, 45.31], [-6.63, 1.03, 43.66], [-4.05, 1.24, 40.6], [-5.49, 3.26, 38.96], [-6.59, 0.98, 36.99], [-4.07, 1.28, 35.12], [-5.52, 3.31, 33.22], [-6.67, 1.11, 31.2], [-3.75, -2.82, 29.71], [-2.57, -0.84, 54.63], [-4.34, 5.5, 52.98], [-1.52, 1.52, 51.01], [-2.65, -0.72, 49.15], [-4.41, 5.59, 47.28], [-1.56, 1.59, 45.31], [-2.67, -0.69, 43.66], [-4.37, 5.54, 40.6], [-1.54, 1.54, 38.96], [-2.64, -0.74, 36.99], [-4.4, 5.58, 35.12], [-1.58, 1.62, 33.36], [-2.71, -0.63, 31.4], [-4.14, 1.37, 29.58], [-10.15, -1.7, 54.63], [-7.64, -1.37, 52.98], [-4.82, -5.35, 51.01], [-10.23, -1.58, 49.15], [-7.71, -1.29, 47.28], [-4.86, -5.28, 45.31], [-10.25, -1.55, 43.66], [-7.67, -1.34, 40.6], [-4.83, -5.33, 38.96], [-10.22, -1.6, 36.99], [-7.7, -1.3, 35.12], [-4.9, -5.29, 33.15], [-10.21, -1.36, 31.22], [-7.23, -5.35, 29.53], [-6.19, -3.41, 54.63], [-3.69, -3.09, 52.98], [-5.14, -1.05, 51.01], [-6.27, -3.3, 49.15], [-3.75, -3.01, 47.28], [-5.19, -0.98, 45.31], [-6.3, -3.26, 43.66], [-3.72, -3.06, 40.6], [-5.16, -1.03, 38.96], [-6.26, -3.31, 36.99], [-3.75, -3.02, 35.12], [-5.21, -0.96, 33.35], [-6.33, -3.21, 31.27], [-7.82, -1.18, 29.54]], "largest_force_eV_per_A": 0.058}, "run_times": ["structure search with the learned potential PET-MAD and D3 (218 atoms): 254 s on 16 vCPUs (AMD EPYC).", "r²SCAN+rVV10 potentials and edges of a bulk crystal in our DFT code, 2 runs (7 to 20 atoms): 6 s each on 16 vCPUs (AMD EPYC).", "HSE06 band edges of a bulk crystal in our DFT code (20 atoms): 10 s on 60 vCPUs (AMD EPYC).", "HSE06 band edges of a bulk crystal in our DFT code (7 atoms): 11 s on 16 vCPUs (AMD EPYC).", "r²SCAN+rVV10 relaxation of a slab in our DFT code, 3 runs (98 to 218 atoms): 95 to 2,162 s each on 16 vCPUs (Intel Xeon).", "r²SCAN+rVV10 single point of a slab in our DFT code (218 atoms): 827 s on 60 vCPUs (Intel Xeon).", "r²SCAN+rVV10 single point of a slab in our DFT code, 2 runs (98 to 120 atoms): 167 to 250 s each on 16 vCPUs (Intel Xeon)."]}